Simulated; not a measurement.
{"reaction": "NbBr5 + HCOOH → Nb(HCOO)Br4 + HBr", "what": "Protolysis in the gas: the HCOO of HCOOH takes the place of Br on Nb, and that leaves with its H.", "abbreviations": {"HCOO": "formate"}, "about": "One reaction of two uncharged molecules in the gas. The first is a precursor for atomic layer or chemical vapour deposition, a fragment of one or the product of its earlier exchanges, and the other a co-reactant, etchant, by-product or radical that it may meet. Such reactions run where doses overlap, and are only analogues of those on a surface. The reaction was listed by rule, so the same pair may react faster in another way, and its molecules may never have been made. Each is taken as a monomer, though some, such as BH3 and many of Al's, dimerise. Formulas show which atoms are joined, and no multiple bonds.", "method": {"program": "PySCF 2.15.1, in Gaussian basis sets with density fitting. Elements beyond Kr have scalar-relativistic core potentials, and lighter ones no relativity.", "search": "The learned potential OrbMol-v2 searched each molecule's shapes, conformers and spins. It sought the path from random guesses with the bonds half made, and by drawing the free molecules together, and followed each saddle down on both sides. Isomers of one complex are taken to interconvert freely.", "structures": "The lowest few forms of each molecule and the lowest path's saddles were relaxed in ωB97X-D3(BJ), in def2-TZVP with def2-SVP on C and H. So were that path's intermediates, and the reactants' complex and the deepest one where the potential binds them by over 34 kJ/mol, in one whole spin. That functional also gave the harmonic vibrations (by finite differences), the dipoles, the Mayer bond orders and the Hirshfeld charges, whose free atoms are spherical, spin-restricted Hartree–Fock ones.", "energies": "Single points on those structures in def2-TZVPD, with no counterpoise correction. ωB97M-V is the main method, and each molecule has the spin that is lowest in it. Open shells are unrestricted, and so is a singlet saddle, pair's complex or molecule with a partly filled d shell, where ωB97X-D3(BJ) finds that lower. Those states were tested for stability only in that functional, from which the others start. The d⁰ molecules of Cr, Ru and Os were tested too, unless a doubt says otherwise, but are taken as open shells only where all four functionals prefer that by 8 kJ/mol or more, since exact exchange favours it. Other singlet molecules are restricted and untested. r²SCAN has no exact exchange, and usually puts barriers too low. Spin–orbit coupling is left out, but for the levels of free O, OH and halogen atoms, which are from separate first-order PBE0 runs in our DFT code.", "CCSD(T)": "On restricted Hartree–Fock orbitals with a frozen core, in def2-TZVPP, plus MP2's change on going to def2-QZVPP. It isn't extrapolated to a complete basis. Transition metals' outer s and p shells, and the d shells of Ga to Br and In to I, are correlated in these valence bases with no counterpoise correction, which overbinds their saddles and complexes (by up to 26 kJ/mol, or 39%, in a few tests in MP2).", "thermal_terms": "Ideal gases at 1 bar, of rigid rotors with unscaled harmonic vibrations, each in one conformer. The entropy of modes under about 100 cm⁻¹ is damped by Grimme's formula. All the methods share these terms.", "rates": "Transition-state theory from the free reactants over each saddle, with Eckart's tunnelling. That is in series with their meeting, as hard spheres 5 Å across, and with the products' parting, by detailed balance with such a meeting (or for a single product, with its falling apart at kT/h). They're forward rates, in the limit of high pressure, with any complex in a steady state. An error of 10 kJ/mol changes one eightfold at 300 °C. The shared entropies' error can be tenfold too, and isn't in the spread."}, "known_errors": ["Against measurements on small molecules, ωB97M-V missed three of our five marks. Its reaction enthalpies are off by 7 kJ/mol on average (8%) in 27 cases with no transition metal, which passed, and by 20 (24%) in 14 with one, which missed. Its 16 rates of abstraction are off threefold on average, which passed. Its 12 other rates are off twentyfold, and their changes between like cases by 106%, which missed. The worst are its only two of transition metals: Ti(NMe2)4 with NH3 is ten million times too slow, for no known reason, and Fe(CO)4 with H2, which changes spin, 20,000 times too fast. Its 20 activation energies are off by 7 kJ/mol (42%), which missed. In that order CCSD(T), which lacks that Ti case, is off by 6%, 16%, elevenfold, eightfold and 21%. Four more cases have no calculated rate. Nearly all the rates are of silanes and germanes, and none is of Mo, W, Ru, Rh or Ir, nor of an exchange between centres, a silylation, an addition to an oxo or a transfer of O.", "In 47 random cases with a rate, most of them small, a separate search from other random starts gave one over ten times higher in 1 (2%), by 300,000 times, and over ten times lower in 2.", "DFT refines only the potential's lowest saddle for a stage, unless that fails. "], "molecules": {"NbBr5": {"spin": "singlet", "reacting_bonds": ["Nb–Br 2.45 Å, order 1.16"], "charges_e": ["Nb +0.61"], "dipole_D": 0.01, "symmetry_number": 6}, "HCOOH": {"spin": "singlet", "reacting_bonds": ["H–O 0.97 Å, order 0.95"], "dipole_D": 1.52, "symmetry_number": 1}, "Nb(HCOO)Br4": {"spin": "singlet", "reacting_bonds": ["Nb–O 2.16 Å, order 0.59; summed over that group's 2 donor atoms, 1.14"], "charges_e": ["Nb +0.69"], "dipole_D": 1.09, "symmetry_number": 2}, "HBr": {"spin": "singlet", "reacting_bonds": ["H–Br 1.42 Å, order 0.99"], "dipole_D": 0.95, "symmetry_number": 1}}, "reaction_enthalpy_at_298_K_kJ_mol": {"ωB97M-V": -16.4, "PW6B95-D3(BJ)": -5.0, "PBE0-D3(BJ)": 0.8, "r²SCAN-D4": -13.7, "CCSD(T)": -16.0, "range": "17.2 kJ/mol, 166% of their mean size", "signs": "too near zero to tell"}, "of_which_zero_point_kJ_mol": -11.2, "reaction_entropy_at_298_K_J_mol_K": -24.1, "ωB97M-V_reaction_free_energy_at_1_bar_kJ_mol": {"100 °C": -7.4, "200 °C": -5.3, "300 °C": -3.3, "400 °C": -1.4}, "paths": [{"whole_spin": "singlet", "tries": 192, "path": "The lowest found. A lower one may exist.", "stages": [{"saddle_between": "the reactants' complex and the products' complex, by descents in DFT", "imaginary_mode_cm-1": "27i", "enthalpy_over_the_free_reactants_at_298_K_kJ_mol": {"ωB97M-V": -2.9, "PW6B95-D3(BJ)": 6.3, "PBE0-D3(BJ)": 10.5, "r²SCAN-D4": 6.1, "range": "13.4 kJ/mol, of values near zero", "signs": "differ"}, "of_which_zero_point_kJ_mol": -9.5, "entropy_at_298_K_J_mol_K": -154.1, "parting": ["Nb–Br 2.99 Å, order 0.39", "H–O 3.89 Å, order 0.00"], "forming": ["Nb–O 1.88 Å, order 0.97; summed over that group's 2 donor atoms, 1.01", "H–Br 1.43 Å, order 0.95"], "charge_on_the_first_reactants_atoms_e": 0.1, "structure_Å": "Nb 0.00 0.00 0.00; Br 1.43 1.81 0.85; Br -1.06 -2.26 -0.07; Br -1.69 0.57 1.69; Br 1.27 -1.44 2.28; Br -0.99 1.05 -1.88; O 1.47 -0.82 -0.85; C 2.22 -1.94 -1.01; H 1.58 -2.81 -1.25; O 3.41 -1.94 -0.92; H 2.34 -0.53 2.54"}], "lowest_complexes_found": [{"what": "the reactants' complex", "enthalpy_over_the_free_reactants_at_298_K_kJ_mol": {"ωB97M-V": -74.0, "PW6B95-D3(BJ)": -69.6, "PBE0-D3(BJ)": -68.8, "r²SCAN-D4": -71.8, "range": "5.2 kJ/mol, 7% of their mean size", "signs": "agree"}, "entropy_at_298_K_J_mol_K": -158.8, "parting": ["Nb–Br 2.55 Å, order 0.95", "H–O 0.99 Å, order 0.87"], "forming": ["Nb–O 2.26 Å, order 0.31", "H–Br 2.25 Å, order 0.12"], "charge_on_the_first_reactants_atoms_e": -0.15}]}], "rates": {"°C": [100, 200, 300, 400], "log10_rate_constant_cm3_per_molecule_and_s": {"ωB97M-V": [-14.1, -14.1, -14.1, -14.0], "PW6B95-D3(BJ)": [-15.4, -15.1, -14.9, -14.7], "PBE0-D3(BJ)": [-16.0, -15.6, -15.3, -15.0], "r²SCAN-D4": [-15.4, -15.1, -14.9, -14.7], "range": [1.9, 1.5, 1.2, 1.0]}, "ωB97M-V_log10_chance_per_collision": [-4.7, -4.7, -4.7, -4.7], "ωB97M-V_limited_at_300_°C_by": "a saddle", "ωB97M-V_tunnelling_factor_at_the_highest_saddle": [1.0, 1.0, 1.0, 1.0]}, "run_times": ["search over shapes, conformers and spins, with the learned potential OrbMol-v2, 4 runs (2 to 9 atoms): 14 to 55 s each on 4 vCPUs (AMD EPYC).", "ωB97X-D3(BJ) relaxations and vibrations, and single points in four functionals, in PySCF (6 atoms): 955 s on 8 vCPUs (AMD EPYC).", "ωB97X-D3(BJ) relaxations and vibrations, and single points in four functionals, in PySCF, 2 runs (2 to 5 atoms): 10 to 63 s each on 4 vCPUs (AMD EPYC).", "ωB97X-D3(BJ) relaxations and vibrations, and single points in four functionals, in PySCF (9 atoms): 2,109 s on 16 vCPUs (AMD EPYC).", "search for a reaction's path, with the learned potential OrbMol-v2, 2 runs (11 atoms): 229 to 281 s each on 16 vCPUs (AMD EPYC, Intel Xeon).", "ωB97X-D3(BJ) saddle search and vibrations, and single points in four functionals, in PySCF (11 atoms): 7,674 s on 16 vCPUs (Intel Xeon).", "ωB97X-D3(BJ) relaxation of a complex, its vibrations, and single points in four functionals, in PySCF (11 atoms): 2,170 s on 16 vCPUs (AMD EPYC).", "CCSD(T) in a triple-zeta basis, and MP2 in that and a quadruple-zeta one, in PySCF, 2 runs (6 to 9 atoms): 1,318 to 5,168 s each on 32 vCPUs (AMD EPYC, Intel Xeon).", "CCSD(T) in a triple-zeta basis, and MP2 in that and a quadruple-zeta one, in PySCF, 2 runs (2 to 5 atoms): 6 to 26 s each on 4 vCPUs (AMD EPYC)."]}